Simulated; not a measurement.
{"formula": "Sr3ReH7", "space_group": "P6_3/mmc", "property": "orbital make-up of the electronic states", "method": {"name": "r²SCAN, with Löwdin's projections of the states", "program": "our DFT code", "known_error": "In our tests on 61 crystals, our DFT code and VASP agreed within 0.05 eV on a centre and 1 point on a share nine times in ten, but another choice of orbitals often changes a share by 10 to 60% of itself, and typically moves a centre by 0.1 eV, or by 0.3 for an early metal's d and 0.7 for a metal's p."}, "notes": ["Our DFT code projects the states on free atoms' orbitals, made orthogonal by Löwdin's method, and our own script averages over energy, so counts and shares are approximate.", "A shell's centre is the mean energy of the middle 80% of its filled states, over all its element's atoms, and its marks are the means around their 10% and 90% points. Its count includes its share of the bonds, so a formally empty shell has one too.", "Energies are from the valence-band top, and states are counted down to −12 eV. A shell may have gaps between its marks, so its centre is a mean and needn't be a level. Weight in a distant band can pull a mark far out, and the centre too.", "The shares of the highest filled and the lowest empty state are means over any states that are degenerate with them. Those within 0.3 eV can differ, since a flatter band nearby can outweigh that state.", "The rest of the states lies in shells that aren't named, such as most elements' outer s, or in no orbital, as between the atoms. Most metals' empty p shells aren't projected on, so their neighbours' counts and shares take in part of that weight.", "The empty d shell of Sr is projected on for the shares, and not for the counts.", "The d shell of Sr is wide enough to take in part of the neighbours' states, so its weight in the filled states can be too high.", "These states are calculated without spin–orbit coupling, which would split Re 5d.", "The remaining notes are on the crystal's structure and ground state.", "With spin–orbit coupling a gap in r²SCAN is usually too narrow, so it needn't be nearer the real one than the gap without."], "values": {"filled_shells": {"Re 5d": {"electrons_per_atom": 6.9, "centre_eV": -1.19, "lower_mark_eV": -4.9, "upper_mark_eV": -0.1}, "H 1s": {"electrons_per_atom": 1.4, "centre_eV": -4.02, "lower_mark_eV": -5.8, "upper_mark_eV": -3.1}}, "shares_within_0.3_eV_of_the_valence_band_top_percent": {"Re 5d": 86, "Sr 4d": 9, "H 1s": 1, "the rest": 4}, "shares_within_0.3_eV_of_the_conduction_band_bottom_percent": {"Sr 4d": 65, "Re 5d": 14, "H 1s": 5, "the rest": 16}, "shares_of_the_highest_filled_state_percent": {"Re 5d": 92, "Sr 4d": 3, "the rest": 5}, "shares_of_the_lowest_empty_state_percent": {"Sr 4d": 57, "Re 5d": 20, "H 1s": 4, "the rest": 19}}, "structure": {"cell": {"a": 5.494, "c": 12.96}, "sites": [["Sr", "2b", 0, 0, 0.25], ["Sr", "4f", "1/3", "2/3", 0.0624], ["Re", "2a", 0, 0, 0], ["H", "2c", "1/3", "2/3", 0.25], ["H", "12k", 0.1511, 0.3022, 0.5834]], "relaxed_in": "r²SCAN", "starting_structure": "a guess, made by putting other elements into another crystal's structure, and relaxing or resizing it with learned potentials"}, "ground_state": {"method": "r²SCAN", "program": "our DFT code", "energy_above_hull_meV_per_atom": 44, "magnetic_order": "none"}, "notes_on_the_results": {"notes": ["The remaining notes are on the crystal's structure and ground state.", "At its size, the gap in r²SCAN is typically 20 to 40% too narrow, by our tests, and can be under half the real one."]}, "run_times": {"this_property": ["Our DFT code, r²SCAN single point with density of states, 2 runs (22 atoms, 108 k-points, 720-point k-mesh for the density of states): 20 to 21 s each on 16 vCPUs (Intel Xeon).", "Of these, the runs added for the analysis of the shells (methods run: r²SCAN) used 5.6 vCPU-minutes.", "Of these, the runs added for the analysis of the band edges (methods run: r²SCAN) used 5.3 vCPU-minutes.", "A calculation may also rest on runs that weren't added for it."]}}